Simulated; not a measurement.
{"title": "Diffusion of Ag through Ta₅N₆, as an interstitial", "series": ["Ag in conducting nitrides, between the sites", "Guests in Ta₅N₆, between the sites"], "method": "Plane-wave PAW DFT in our DFT code, in a neutral periodic cell of the ideal crystal, of fixed size, at 0 K, with no zero-point energy or spin–orbit coupling. The learned potentials PET-MAD-S 1.6 and PET-OMat-S 1.0 proposed starting structures, and give none of the values. r²SCAN relaxed them with quicker settings: a 2×2×1 k-mesh, a smearing of 0.2 eV, coarser grids, larger cores for a host's late metals, and plane waves that fade out around 390 eV. r²SCAN's energies are single points at those structures, on a 7×7×3 mesh (interpolated from a coarser one) with that cutoff at 510 eV and a search for lower electronic and magnetic states, and are extrapolated from a smearing of 0.1 eV to none. PBEsol, RPBE and optB86b-vdW gave single points on the coarse mesh, with spin only where r²SCAN has moments and with those structures stretched to each one's own lattice, and take r²SCAN's correction for the mesh. HSE06 did likewise at r²SCAN's lattice, for r²SCAN's lowest form and highest saddle alone, though a hybrid on so coarse a mesh is unreliable in a conductor. Tantalum has 13 valence electrons.", "search": "As the barrier was high, each potential led a search of its own. In the one that is kept, the potential found 68 forms and tried 245 paths between them. Over both, r²SCAN made 65 relaxations, screened the saddles that could matter by single points, and made 39 climbing-image elastic bands, from bent starts. No saddle's vibrations were calculated. The search lets the guest push out a host atom that stays near, but adds no other defect to the ideal crystal. This is diffusion through the perfect lattice, while in a real film grain boundaries are often much faster.", "definitions": "The migration barrier is the highest saddle of the lowest path found on which the guest can travel without end, over the defect's lowest form. The highest saddle over the guest's own element is the solution energy plus the barrier. The guest comes from face-centred cubic Ag. A relaxation volume is by how much the defect would swell the crystal at a fixed shape (which the bulk modulus also assumes), and directions are on the conventional cell's three axes.", "known_errors": "Interstitials' barriers in compounds haven't been checked against measurements. In tests, a final mesh 1.6 times as dense moved 9 barriers by 0.01 eV on average (0.4% of their size, and 0.03 eV at most), and 21 vacancies' formation energies by 0.03 eV on average (1.4% of their size, and 0.13 eV at most). Cells of twice the size moved 14 barriers by 0.09 eV on average (3.0% of their size, and 0.39 eV at most), and 12 vacancies' formation energies by 0.07 eV on average (2.3% of their size, and 0.29 eV at most). VASP in our DFT code's place moved 7 barriers by 0.01 eV on average (0.3% of their size, and 0.02 eV at most), and 4 vacancies' formation energies by 0.01 eV on average (0.3% of their size, and 0.02 eV at most). The search can miss a lower path or form. Of 53 routes that a test searched again, twice as hard and with other potentials, 4 ended with a saddle or a resting form over 0.1 eV lower, and 2 with one that much higher, by up to 23% of the barrier. ", "host": {"name": "Ta₅N₆", "structure": "Nb₅N₆ type, with ordered metal vacancies", "space_group": "P6_3/mcm (193)", "r²SCAN lattice constants, Å": [5.186, 5.186, 10.42], "r²SCAN bulk modulus, GPa": 306, "supercell": "176 sites, at least 10.37 Å from their images", "formation energy, eV per atom": {"r²SCAN": -1.3, "PBEsol": -1.31, "RPBE": -0.93, "optB86b-vdW": -1.3}, "r²SCAN mean Bader charges, e": {"Ta": 2.05, "N": -1.71}}, "values": {"migration barrier, eV": {"PBEsol": 3.99, "RPBE": 3.57, "optB86b-vdW": 3.86, "HSE06": 3.82}, "solution energy, eV": {"r²SCAN": 4.54, "PBEsol": 4.51, "RPBE": 4.75, "optB86b-vdW": 4.45}, "highest saddle over the guest's own element, eV": {"r²SCAN": 8.48, "PBEsol": 8.5, "RPBE": 8.32, "optB86b-vdW": 8.31}, "directions": "That barrier is for travel within the (0 0 1) plane or any equivalent.", "migration barrier in all three dimensions (an upper bound), eV": {"r²SCAN": 6.65, "PBEsol": 6.74, "RPBE": 6.08, "optB86b-vdW": 6.55}}, "rates": {"about": "Each is log₁₀ of a rate in s⁻¹, as ν exp(−E/kT) with that functional's energy. ν is 3.3 THz, the frequency in a sine-shaped well of the limiting hop's r²SCAN height, length and mass. That leaves out the entropy and the number of equivalent hops, which can add two or more decades, and an error of 0.1 eV is 0.75 decades at 400 °C.", "one interstitial's passages over the highest saddle": {"100 °C": {"r²SCAN": -40.7, "PBEsol": -41.4, "RPBE": -35.7, "optB86b-vdW": -39.6}, "400 °C": {"r²SCAN": -17.0, "PBEsol": -17.4, "RPBE": -14.2, "optB86b-vdW": -16.4}, "800 °C": {"r²SCAN": -6.0, "PBEsol": -6.2, "RPBE": -4.2, "optB86b-vdW": -5.6}}}, "the lowest form, in r²SCAN": {"form": "The guest lies off the sites, 2.18 Å from the nearest.", "guest's nearest atoms' distances, Å": {"N": [2.28, 2.28, 2.3, 2.3, 2.3, 2.3]}, "guest's Bader charge, e": 0.58, "guest's Bader volume, Å³": 12.4, "guest's moment, μB": 0.0, "relaxation volume, Å³": 11.2, "atoms around the guest (x y z from it, Å)": "N 0.93 1.61 1.32; N -0.93 -1.61 -1.32; N -1.88 -0.01 1.33; N -0.93 1.63 -1.33; N 1.88 0.01 -1.33; N 0.93 -1.63 1.33; Ta 0.00 3.09 0.00; Ta -2.68 -1.54 0.00; Ta 2.68 1.54 0.00; Ta 0.01 -3.09 0.00; Ta -0.85 1.44 2.66; Ta -1.68 0.02 -2.66; Ta 1.68 -0.02 2.66; Ta 0.85 -1.44 -2.66; Ta -2.73 1.58 0.00; Ta 0.86 1.48 -2.66; Ta -0.85 -1.48 2.66; Ta 2.74 -1.58 0.00"}, "the highest saddle, in r²SCAN": {"on a hop in which": "an atom of Ta moves 2.91 Å", "guest's nearest atoms' distances, Å": {"N": [2.02, 2.02, 2.33, 2.43]}, "guest's Bader charge, e": 0.47, "guest's Bader volume, Å³": 13.6, "guest's moment, μB": 0.0, "relaxation volume, Å³": 18.5, "atoms around the guest (x y z from it, Å)": "N 0.11 -1.29 1.55; N 1.21 0.63 -1.49; N -1.60 -1.10 -1.29; N 0.19 2.00 1.37; N -2.31 0.66 1.21; Ta -1.43 2.32 0.25; Ta -0.52 -2.69 0.04; Ta 2.08 1.88 -0.02; Ta 0.26 -1.04 -2.66; N -1.53 1.86 -1.58; Ta 1.06 0.36 2.71; N 1.06 -2.55 -1.32; N 2.78 0.45 1.35; Ta -1.57 -1.10 2.75; Ta 0.24 2.00 -2.73; Ta -3.29 -0.92 0.05"}, "path": {"about": "Energies here are r²SCAN's with the quicker settings, over form A, which is the lowest with the final ones. These hops can be repeated without end in this periodic cell, if perhaps not in an endless crystal, and each round advances the guest by 2.59 Å along [0 1 0] on average.", "forms": {"A": {"energy, eV": 0.0, "form": "The guest lies off the sites, 2.18 Å from the nearest."}, "B": {"energy, eV": 0.66, "form": "The guest is on a site of Ta, 0.12 Å from its centre. An atom of Ta (3.2 Å from the guest) lies off the sites, 2.16 Å from an atom of N."}, "C": {"energy, eV": 1.54, "form": "The guest is on a site of Ta, 0.1 Å from its centre. Empty or shared site: Ta (2.9 Å from the guest). An atom of Ta (2.9 Å from the guest) lies off the sites, 2.0 Å from an atom of N. An atom of Ta (3.0 Å from the guest) lies off the sites, 2.13 Å from an atom of N."}}, "hops": [{"from": "B", "to": "C", "in which": "an atom of Ta moves 2.91 Å", "top, eV": 4.07}, {"from": "C", "to": "C", "in which": "the guest moves 2.82 Å", "top, eV": 2.06}, {"from": "C", "to": "B", "in which": "an atom of Ta moves 2.91 Å", "top, eV": 4.07}]}, "notes_on_the_results": {"doubts": ["In r²SCAN this ideal crystal would gain by forming vacancies at any chemical potentials, so a real one probably differs from it, and nothing is given for an equilibrium."]}, "run_times": ["r²SCAN relaxation of the perfect supercell, in our DFT code (176 atoms): 78 s on 16 vCPUs (AMD EPYC).", "r²SCAN single points at the full cutoff, on the fine mesh with a search for lower electronic states, and on the coarse mesh, in our DFT code (176 atoms): 936 s on 32 vCPUs (Intel Xeon).", "single points in PBEsol, RPBE, optB86b-vdW, in our DFT code (176 atoms): 136 s on 8 vCPUs (AMD EPYC).", "relaxations of a reference crystal or molecule in each functional, in our DFT code, 8 runs (1 to 22 atoms): 5 to 45 s each on 8 vCPUs (AMD EPYC).", "a search for forms and paths with the learned potential PET-MAD-S 1.6, which only proposes structures (177 atoms): 8,009 s on 8 vCPUs (AMD EPYC).", "a stretch of the search for the lowest path, which is many r²SCAN relaxations and elastic bands, in our DFT code, 9 runs (177 atoms): 11 to 6,257 s each on 16 vCPUs (AMD EPYC, Intel Xeon).", "a search for forms and paths with the learned potential PET-OMat-S 1.0, which only proposes structures (177 atoms): 10,873 s on 8 vCPUs (AMD EPYC).", "a stretch of the search for the lowest path, which is many r²SCAN relaxations and elastic bands, in our DFT code (177 atoms): 669 s on one H100.", "r²SCAN single points at the full cutoff, on the fine mesh with a search for lower electronic states, and on the coarse mesh, in our DFT code, 3 runs (177 atoms): 61 to 64 s each on one H100.", "single points in PBEsol, RPBE, optB86b-vdW, in our DFT code (177 atoms): 23 s on one H100.", "single points in HSE06, in our DFT code (177 atoms): 68 s on one H100."]}